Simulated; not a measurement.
{"series": "The size of a vacancy of La in crystals with a gap, at the charge -3", "what_changes": "the host", "about": "These values are gathered from the members' own records, and the series may have further members that aren't given here. A pair of members is compared in the methods that have both. The methods disagree on it if two put it in opposite orders, each by more than any stated margin, and it's otherwise too close to tell if one is within that margin. Signs are counted likewise. A percentage is null where the mean size is within the margin. Agreement between methods doesn't show that they're right.", "quantities": [{"quantity": "the relaxation volume with the Fermi level tied to the valence band's edge, in Å³", "methods_and_checks": ["Plane-wave PAW DFT, from supercells' stresses, with each method on its own lattice. Against measurements, and as a share of their mean size, HSE06 missed the volumes of 12 dopants in Si, Ge, GaAs and diamond by 20% on average, the pressure shifts of 16 levels in Si, Ge, GaAs and InP by 19%, and the traceless dipoles of 6 defects in Si and diamond by 26%, with every clear sign right. Most of those levels' shifts are largely the band's own. No other host was checked, and so no oxide or nitride."], "members": [{"member": "hexagonal La2O3", "note": "This volume probably depends on the supercell.", "HSE06": 11.6, "DD-r²SCAN": 9.6, "r²SCAN": 8.8}, {"member": "rhombohedral LaAlO3", "HSE06": 0.1, "DD-r²SCAN": 0.0, "r²SCAN": -0.2, "HSEsol": 0.1}], "agreement": {"margin": 0.7, "all methods": {"on_each_member's_sign": {"agree": 1, "disagree": 0, "too_close_to_tell": 1}, "on_each_pair's_order": {"agree": 1, "disagree": 0}}, "DD-r²SCAN against HSE06": {"on_each_member's_sign": {"agree": 1, "disagree": 0, "too_close_to_tell": 1}, "on_each_pair's_order": {"agree": 1, "disagree": 0}, "mean_difference": -1.05, "mean_absolute_difference_as_percent_of_the_mean_size": 17.9, "mean_absolute_difference_in_changes_between_members_as_percent_of_their_mean_size": 16.5}, "r²SCAN against HSE06": {"on_each_member's_sign": {"agree": 1, "disagree": 0, "too_close_to_tell": 1}, "on_each_pair's_order": {"agree": 1, "disagree": 0}, "mean_difference": -1.55, "mean_absolute_difference_as_percent_of_the_mean_size": 26.5, "mean_absolute_difference_in_changes_between_members_as_percent_of_their_mean_size": 21.7}}}]}